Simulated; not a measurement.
{"formula": "Sr2GeTe4", "space_group": "P2_1/m", "property": "orbital make-up of the electronic states", "method": {"name": "r²SCAN+rVV10, with Löwdin's projections of the states", "program": "our DFT code", "known_error": "In our tests on 61 crystals, our DFT code and VASP agreed within 0.05 eV on a centre and 1 point on a share nine times in ten, but another choice of orbitals often changes a share by 10 to 60% of itself, and typically moves a centre by 0.1 eV, or by 0.3 for an early metal's d and 0.7 for a metal's p."}, "notes": ["Our DFT code projects the states on free atoms' orbitals, made orthogonal by Löwdin's method, and our own script averages over energy, so counts and shares are approximate.", "A shell's centre is the mean energy of the middle 80% of its filled states, over all its element's atoms, and its marks are the means around their 10% and 90% points. Its count includes its share of the bonds, so a formally empty shell has one too.", "Energies are from the valence-band top, and states are counted down to −17 eV. A shell may have gaps between its marks, so its centre is a mean and needn't be a level. Weight in a distant band can pull a mark far out, and the centre too.", "The shares of the highest filled and the lowest empty state are means over any states that are degenerate with them. Those within 0.3 eV can differ, since a flatter band nearby can outweigh that state.", "The rest of the states lies in shells that aren't named, such as most elements' outer s, or in no orbital, as between the atoms. Most metals' empty p shells aren't projected on, so their neighbours' counts and shares take in part of that weight.", "The empty d shell of Sr is projected on for the shares, and not for the counts.", "The d shell of Sr is wide enough to take in part of the neighbours' states, so its weight in the filled states can be too high.", "These states are calculated without spin–orbit coupling, which would split Te 5p."], "caution": "The crystal's structure or ground state is in some doubt; see the notes after the results.", "values": {"filled_shells": {"Ge 4s": {"electrons_per_atom": 1.4, "centre_eV": -9.62, "lower_mark_eV": -12.5, "upper_mark_eV": -7.0}, "Ge 4p": {"electrons_per_atom": 2.5, "centre_eV": null, "lower_mark_eV": null, "upper_mark_eV": -2.5}, "Te 5s": {"electrons_per_atom": 1.8, "centre_eV": -10.68, "lower_mark_eV": -12.2, "upper_mark_eV": -7.2}, "Te 5p": {"electrons_per_atom": 4.8, "centre_eV": -2.1, "lower_mark_eV": -4.3, "upper_mark_eV": -0.8}}, "shares_within_0.3_eV_of_the_valence_band_top_percent": {"Te 5p": 95, "Sr 4d": 1, "Ge 4p": 1, "Te 5s": 1, "the rest": 2}, "shares_within_0.3_eV_of_the_conduction_band_bottom_percent": {"Te 5p": 49, "Ge 4s": 25, "Sr 4d": 7, "Te 5s": 3, "Ge 4p": 2, "the rest": 13}, "shares_of_the_highest_filled_state_percent": {"Te 5p": 97, "Ge 4p": 1, "Sr 4d": 1, "the rest": 1}, "shares_of_the_lowest_empty_state_percent": {"Te 5p": 51, "Ge 4s": 26, "Te 5s": 4, "Sr 4d": 2, "Ge 4p": 1, "the rest": 15}}, "structure": {"cell": {"a": 7.56, "b": 7.584, "c": 8.889, "beta": 107.17}, "sites": [["Sr", "2e", 0.2446, 0.25, 0.0644], ["Sr", "2e", 0.235, 0.25, 0.5556], ["Ge", "2e", 0.769, 0.25, 0.1909], ["Te", "2e", 0.5938, 0.25, 0.4004], ["Te", "2e", 0.5863, 0.25, 0.8956], ["Te", "4f", 0, 0.0083, 0.7506]], "relaxed_in": "r²SCAN+rVV10", "starting_structure": "a guess, made by putting other elements into a known structure and scaling its cell"}, "ground_state": {"method": "r²SCAN+rVV10", "program": "our DFT code", "energy_above_hull_meV_per_atom": 73, "magnetic_order": "none"}, "notes_on_the_results": {"notes": ["Part of Ge 4p lies far down, among the s bands, which pull its lower mark down to −10.8 eV, and can pull its centre too, which comes out at −5.08 eV, so neither is given as a value.", "The remaining notes are on the crystal's structure and ground state.", "Another structure of this formula, one built by analogy with a form of Sr₂GeSe₄, in space group Ama2, lies 39 meV per atom below the crystal.", "In r²SCAN+rVV10, a gap as narrow as this crystal's is often half the real one, or less."]}, "run_times": {"this_property": ["Our DFT code, r²SCAN+rVV10 single point with density of states, 2 runs (14 atoms, 4×4×4 k-mesh, 448-point k-mesh for the density of states): 72 to 73 s each on 16 vCPUs (AMD EPYC).", "Of these, the runs added for the analysis of the shells (methods run: r²SCAN+rVV10) used 19 vCPU-minutes.", "Of these, the runs added for the analysis of the band edges (methods run: r²SCAN+rVV10) used 19 vCPU-minutes.", "A calculation may also rest on runs that weren't added for it."]}}